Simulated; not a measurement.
{"material": "Pn-3m SiC₂N₄(110) on Pn-3m Ag₂O(110)", "family": "junctions of semiconductors and insulators", "design": {"substrate": "Ag2O", "film": "SiC2N4", "fit": 1}, "method": "One abrupt interface between two stoichiometric slabs in vacuum, at 0 K, with the film strained to the substrate. Indices are on the axes of each space group's standard setting. Each crystal was relaxed beforehand in r²SCAN+rVV10 in VASP. The learned potential PET-MAD ranked its faces and endings, and with D3 chose the arrangement, and but for magnetic metals and some other magnets set the film's thinning and inner displacements and each slab's far face, which DFT holds as they are. r²SCAN+rVV10 in our DFT code (PAW, 480 eV, dipole correction) relaxed up to 6 Å on each side of the interface, and the same atoms of each slab alone, for up to three pairs of endings. The values are those of the pair with the highest work of separation less the cost of its two cuts, which is the potential's less what the bare slabs gain in DFT. Band edges are those of the unstrained bulk crystals in HSE06, plus any spin–orbit shift from r²SCAN in VASP, lined up by the atoms' potentials in each slab's middle, and followed to the interface along any field there.", "check_against_measurements": {"summary": "The valence offsets were compared with published measurements on 103 pairs, whatever face was measured, and the conduction offsets on 40, many of them derived from measured gaps. They were 0.91 and 0.93 eV off (root mean square). Half of the valence offsets were within 0.38 eV, but 19 missed by over 1 eV, and the worst by 3.9 eV. Sorted afterwards, those with a face that is said to be made neutral by a partly filled plane, or with a warning of a field, did no better than predicting no change, and those with a gap of over 6 eV were about 1.2 eV off. The work and the dipole are unchecked. About a fifth of the library was added after this comparison: most of its magnets, ordered alloys and semimetals, every crystal of over 24 atoms, and those with Pr, Nd or a noble gas.", "properties": {"valence offset": {"bar": "missed, with a mean error in a change of 0.92 eV, against a bar of 0.35 and 1.76 for predicting no change", "least_change_taken_as_resolved": "0.95 eV"}, "conduction offset": {"bar": "missed, with a mean error in a change of 0.70 eV, against a bar of 0.35 and 1.42 for predicting no change", "least_change_taken_as_resolved": "0.95 eV"}}}, "warnings": ["Nothing tests how far the two crystals would react in time, or whether this interface could be grown. Other faces, endings or oxygen contents can give very different values."], "caution": "Some of these results are doubtful; see the notes after them.", "substrate": {"formula": "Ag2O", "space_group": "Pn-3m", "lattice_lengths_A": [4.729, 4.729, 4.729], "face": "(110)", "cells_in_the_ending": 1, "outer_planes_before_relaxing": "Ag, Ag₂O₂ at 1.7 Å (the cut goes through a plane of Ag₂, and leaves it partly filled, with Ag)", "on_the_relaxed_bare_face": "each element's outermost atom lies at a depth of 0.0 Å for Ag and 0.3 Å for O", "hse06_gap_eV": 1.03, "r2scan_rvv10_gap_without_spin_orbit_coupling_eV": 0.24, "spin_orbit_coupling_included": true, "bare_ionisation_energy_eV": 5.52, "bare_electron_affinity_eV": 4.49}, "film": {"formula": "SiC2N4", "space_group": "Pn-3m", "lattice_lengths_A": [6.639, 6.639, 6.639], "face": "(110)", "cells_in_the_ending": 1, "outer_planes_before_relaxing": "N, C at 1.0 Å, N at 2.0 Å (the cut goes through a plane of N₂, and leaves it partly filled, with N)", "on_the_relaxed_bare_face": "each element's outermost atom lies at a depth of 0.0 Å for N, 0.0 Å for C and 0.7 Å for Si", "note": "The lattice lengths are the unstrained crystal's, and the bare levels the strained film's.", "hse06_gap_eV": 5.56, "r2scan_rvv10_gap_without_spin_orbit_coupling_eV": 4.79, "spin_orbit_coupling_included": false, "bare_ionisation_energy_eV": 7.17, "bare_electron_affinity_eV": 1.6}, "fit": "1 cell of SiC₂N₄(110) on 2 of Ag₂O(110), with [001] along [1-10], in 63.2 Å² and 140 atoms; the film is strained by +0.7% and +0.7% in the plane and −0.6% along its normal", "values": {"valence_offset_eV": -0.77, "conduction_offset_eV": 3.76, "work_of_separation_J_per_m2": 0.26, "shortest_distance_across_A": 2.23, "interface_dipole_eV": 0.88, "alignment": "straddling (type I), with the lower conduction edge in Ag₂O and the higher valence edge in Ag₂O"}, "standard_errors": {"valence_offset_eV": 0.18, "conduction_offset_eV": 0.18, "interface_dipole_eV": 0.18}, "definitions": {"valence_offset_eV": "The film's valence edge less the substrate's.", "conduction_offset_eV": "The film's conduction edge less the substrate's.", "work_of_separation_J_per_m2": "The energy to part the interface into two relaxed slabs, with the film still strained.", "shortest_distance_across_A": "The shortest distance between an atom of the substrate and one of the film.", "interface_dipole_eV": "How far joining raises the film's levels against the substrate's, from where a common vacuum level puts them.", "standard_errors": "Rough allowances for tied endings, a field in a slab, charge in r²SCAN's bands or a semimetal's gap on the k-mesh. They aren't statistical, and leave out the method's own error."}, "search": ["the learned potential PET-MAD, with D3's dispersion, relaxed 32 placings, and has a work of separation of 0.31 J/m² for this one", "Ag₂O ends, before relaxing and in one cell of its face, in Ag, Ag₂O₂ at 1.7 Å (the cut goes through a plane of Ag₂, and leaves it partly filled, with Ag)", "SiC₂N₄ ends, before relaxing and in one cell of its face, in N, C at 1.0 Å, N at 2.0 Å (the cut goes through a plane of N₂, and leaves it partly filled, with N)"], "other_endings": [], "bonding": "shortest distance across 2.23 Å (N–Ag, the film's atom first); contacts within 1.17 times their covalent radii and 0.7 Å of both atoms' shortest: N–Ag 4.7 per nm² at 2.23–2.37 Å, Si–Ag 1.6 per nm² at 2.34 Å", "structure": {"cell_A": [[0.0, 6.687, 0.0], [-9.457, 0.0, 0.0], [0.0, 0.0, 53.76]], "symbols": "Ag Ag Ag O O Ag Ag Ag Ag O O Ag Ag Ag Ag O O Ag Ag Ag Ag O O Ag Ag Ag Ag O O Ag Ag Ag Ag O O Ag Ag Ag Ag O O Ag Ag Ag Ag O O Ag Ag Ag Ag O O Ag Ag Ag Ag O O Ag Ag Ag Ag O O Ag Ag Ag Ag O O Ag Ag Ag Ag O O Ag Ag Ag Ag O O Ag N C N Si Si C C N N N N N N C C N N Si Si C C N N N N N N C C N N Si Si C C N N N N N N C C N N Si Si C C N N N N N C N", "substrate_atoms": 84, "positions_from_the_learned_potential_A": [[-2.58, 0.01, 6.54], [-0.88, 1.83, 7.49], [-0.87, 4.88, 7.47], [-4.64, 0.02, 7.21], [-2.2, 3.36, 7.3], [-3.38, 3.36, 8.96], [-3.72, 0.01, 9.12], [-1.14, 5.02, 10.66], [-1.14, 1.69, 10.66], [-4.64, 3.36, 10.6], [-2.35, 0.01, 10.69], [-3.55, 0.0, 12.34], [-3.55, 3.34, 12.34], [-1.18, 1.67, 14.01], [-1.18, 5.02, 14.01], [-4.73, 0.0, 14.01], [-2.36, 3.34, 14.01], [-3.55, 3.34, 15.68], [-3.55, 0.0, 15.68], [-1.18, 5.02, 17.35], [-1.18, 1.67, 17.35], [-4.73, 3.34, 17.35], [-2.36, 0.0, 17.35], [-3.55, 0.0, 19.03], [-3.55, 3.34, 19.03], [-1.18, 1.67, 20.7], [-1.18, 5.02, 20.7], [-4.73, 0.0, 20.7], [-2.36, 3.34, 20.7], [-3.55, 3.34, 22.37], [-3.55, 0.0, 22.37], [-1.17, 4.83, 24.04], [-1.06, 1.51, 24.04], [-4.74, 3.47, 24.03], [-2.28, 6.55, 23.97], [-3.66, 0.19, 25.45], [-3.45, 3.29, 25.64], [-1.04, 1.47, 27.23], [-1.1, 4.82, 27.24], [-4.94, 0.44, 26.98], [-2.21, 3.13, 27.22], [-3.07, 6.57, 28.31], [-7.31, 0.01, 6.54], [-5.61, 1.83, 7.49], [-5.6, 4.88, 7.47], [-9.36, 0.02, 7.21], [-6.93, 3.36, 7.3], [-8.11, 3.36, 8.96], [-8.45, 0.01, 9.12], [-5.87, 5.02, 10.66], [-5.86, 1.69, 10.66], [-9.37, 3.36, 10.6], [-7.08, 0.01, 10.69], [-8.28, 0.0, 12.34], [-8.28, 3.34, 12.34], [-5.91, 1.67, 14.01], [-5.91, 5.02, 14.01], [0.0, 0.0, 14.01], [-7.09, 3.34, 14.01], [-8.28, 3.34, 15.68], [-8.28, 0.0, 15.68], [-5.91, 5.02, 17.35], [-5.91, 1.67, 17.35], [0.0, 3.34, 17.35], [-7.09, 0.0, 17.35], [-8.28, 0.0, 19.03], [-8.28, 3.34, 19.03], [-5.91, 1.67, 20.7], [-5.91, 5.02, 20.7], [0.0, 0.0, 20.7], [-7.09, 3.34, 20.7], [-8.28, 3.34, 22.37], [-8.28, 0.0, 22.37], [-5.92, 5.17, 24.06], [-5.98, 1.82, 24.08], [-9.37, 3.2, 24.09], [-7.17, 0.13, 24.09], [-8.31, 6.68, 25.83], [-8.33, 3.41, 25.86], [-6.07, 2.11, 27.27], [-6.06, 5.4, 27.12], [-9.38, 6.47, 27.57], [-7.28, 3.76, 27.58], [-8.22, 4.89, 29.15], [-9.4, 3.74, 47.22], [-9.24, 3.26, 46.16], [-9.05, 2.77, 45.0], [-9.06, 1.63, 43.87], [-4.32, 5.67, 43.43], [-2.19, 0.36, 44.0], [-6.88, 6.44, 43.77], [-3.4, 0.1, 44.19], [-1.06, 0.67, 43.86], [-5.95, 5.64, 43.52], [-7.82, 0.43, 43.95], [-3.57, 4.46, 42.57], [-8.88, 2.22, 42.29], [-4.11, 3.66, 41.8], [-9.12, 3.23, 41.67], [-4.56, 2.86, 41.04], [-9.41, 4.2, 41.03], [-4.6, 1.85, 39.7], [-9.34, 5.23, 39.7], [-6.97, 0.19, 39.71], [-2.24, 0.2, 39.7], [-7.99, 6.24, 39.72], [-5.96, 0.84, 39.68], [-1.28, 6.16, 39.69], [-3.21, 0.91, 39.7], [-9.37, 4.23, 38.35], [-4.54, 2.87, 38.36], [-9.33, 3.55, 37.36], [-4.61, 3.53, 37.36], [-9.29, 2.86, 36.37], [-4.68, 4.2, 36.36], [-9.33, 1.85, 35.03], [-4.62, 5.23, 35.03], [-2.24, 0.19, 35.04], [-6.97, 0.2, 35.03], [-3.26, 6.24, 35.05], [-1.23, 0.84, 35.02], [-6.01, 6.16, 35.03], [-7.94, 0.91, 35.04], [-4.57, 4.28, 33.63], [-9.4, 2.79, 33.63], [-3.96, 3.61, 32.85], [-9.18, 3.84, 33.09], [-3.35, 2.93, 32.05], [-9.01, 4.9, 32.55], [-3.85, 1.86, 30.82], [-8.55, 5.9, 31.26], [-6.01, 0.36, 31.58], [-1.38, 0.73, 30.73], [-7.16, 0.05, 31.76], [-4.84, 0.66, 31.51], [-0.31, 0.41, 31.17], [-2.44, 1.08, 30.22], [-4.66, 2.63, 29.56], [-4.51, 3.83, 29.25], [-4.49, 4.97, 28.89]], "relaxed_positions_A": [[-2.58, 0.01, 6.54], [-0.88, 1.83, 7.49], [-0.87, 4.88, 7.47], [-4.64, 0.02, 7.21], [-2.2, 3.36, 7.3], [-3.38, 3.36, 8.96], [-3.72, 0.01, 9.12], [-1.14, 5.02, 10.66], [-1.14, 1.69, 10.66], [-4.64, 3.36, 10.6], [-2.35, 0.01, 10.69], [-3.55, 0.0, 12.34], [-3.55, 3.34, 12.34], [-1.18, 1.67, 14.01], [-1.18, 5.02, 14.01], [-4.73, 0.0, 14.01], [-2.36, 3.34, 14.01], [-3.55, 3.34, 15.68], [-3.55, 0.0, 15.68], [-1.18, 5.02, 17.35], [-1.18, 1.67, 17.35], [-4.73, 3.34, 17.35], [-2.36, 0.0, 17.35], [-3.55, 0.0, 19.03], [-3.55, 3.34, 19.03], [-1.18, 1.67, 20.7], [-1.18, 5.02, 20.7], [-4.73, 0.0, 20.7], [-2.36, 3.34, 20.7], [-3.55, 3.34, 22.37], [-3.55, 0.0, 22.37], [-1.18, 4.83, 24.02], [-1.08, 1.5, 24.03], [-4.72, 3.46, 24.06], [-2.3, 6.55, 23.98], [-3.69, 0.2, 25.45], [-3.4, 3.3, 25.65], [-1.02, 1.5, 27.21], [-1.03, 4.85, 27.3], [-4.98, 0.46, 26.98], [-2.17, 3.18, 27.25], [-3.05, 6.55, 28.25], [-7.31, 0.01, 6.54], [-5.61, 1.83, 7.49], [-5.6, 4.88, 7.47], [-9.36, 0.02, 7.21], [-6.93, 3.36, 7.3], [-8.11, 3.36, 8.96], [-8.45, 0.01, 9.12], [-5.87, 5.02, 10.66], [-5.86, 1.69, 10.66], [-9.37, 3.36, 10.6], [-7.08, 0.01, 10.69], [-8.28, 0.0, 12.34], [-8.28, 3.34, 12.34], [-5.91, 1.67, 14.01], [-5.91, 5.02, 14.01], [0.0, 0.0, 14.01], [-7.09, 3.34, 14.01], [-8.28, 3.34, 15.68], [-8.28, 0.0, 15.68], [-5.91, 5.02, 17.35], [-5.91, 1.67, 17.35], [0.0, 3.34, 17.35], [-7.09, 0.0, 17.35], [-8.28, 0.0, 19.03], [-8.28, 3.34, 19.03], [-5.91, 1.67, 20.7], [-5.91, 5.02, 20.7], [0.0, 0.0, 20.7], [-7.09, 3.34, 20.7], [-8.28, 3.34, 22.37], [-8.28, 0.0, 22.37], [-5.91, 5.14, 24.07], [-5.96, 1.81, 24.06], [-9.39, 3.2, 24.07], [-7.15, 0.12, 24.07], [-8.29, 6.66, 25.8], [-8.33, 3.47, 25.81], [-6.11, 2.12, 27.2], [-6.11, 5.46, 27.2], [-9.33, 6.52, 27.55], [-7.28, 3.78, 27.53], [-8.25, 4.75, 29.17], [-9.41, 3.76, 47.18], [-9.25, 3.27, 46.12], [-9.06, 2.79, 44.97], [-9.07, 1.65, 43.83], [-4.34, 5.69, 43.39], [-2.2, 0.38, 43.97], [-6.89, 6.45, 43.73], [-3.41, 0.12, 44.15], [-1.08, 0.69, 43.82], [-5.96, 5.66, 43.49], [-7.83, 0.45, 43.92], [-3.58, 4.48, 42.53], [-8.89, 2.24, 42.25], [-4.13, 3.67, 41.76], [-9.13, 3.25, 41.64], [-4.57, 2.88, 41.0], [-9.42, 4.22, 40.99], [-4.61, 1.87, 39.66], [-9.35, 5.24, 39.66], [-6.98, 0.21, 39.67], [-2.25, 0.22, 39.66], [-8.0, 6.26, 39.68], [-5.97, 0.86, 39.65], [-1.29, 6.18, 39.66], [-3.22, 0.93, 39.67], [-9.38, 4.24, 38.31], [-4.55, 2.88, 38.33], [-9.34, 3.57, 37.32], [-4.62, 3.55, 37.32], [-9.3, 2.88, 36.34], [-4.69, 4.22, 36.33], [-9.34, 1.87, 35.0], [-4.63, 5.24, 35.0], [-2.25, 0.21, 35.01], [-6.98, 0.22, 35.0], [-3.27, 6.26, 35.02], [-1.24, 0.86, 34.98], [-6.02, 6.18, 34.99], [-7.95, 0.93, 35.0], [-4.57, 4.29, 33.62], [-9.41, 2.82, 33.62], [-3.98, 3.6, 32.83], [-9.21, 3.88, 33.08], [-3.39, 2.91, 32.03], [-9.06, 4.94, 32.54], [-3.85, 1.83, 30.78], [-8.56, 5.89, 31.19], [-6.0, 0.31, 31.53], [-1.35, 0.77, 30.68], [-7.14, 0.0, 31.73], [-4.83, 0.61, 31.43], [-0.27, 0.47, 31.1], [-2.43, 1.09, 30.18], [-4.63, 2.64, 29.53], [-4.52, 3.84, 29.19], [-4.52, 4.98, 28.84]], "largest_force_eV_per_A": 0.044}, "notes_on_the_results": {"warnings": ["Ag₂O's bare levels, and so the dipole, are those of its partly filled plane, and may be far from a real surface's. So may the line-up, where the crystals hardly bond.", "The slab of SiC₂N₄ carries a field, by which its levels are put 1.20 eV higher at the interface than in its middle. The values are less sure for that.", "Alone, the slab of SiC₂N₄ has states deep in its gap, as a face that isn't fully reconstructed does. Its bare levels, the dipole and the work may therefore be far from a real surface's, and so may the line-up where the crystals hardly bond.", "The joined cell has next to no gap in r²SCAN, so the offsets depend on how the states there are filled.", "The joined cell has rearranged, moving an atom of Ag in Ag₂O by 1.9 Å and an atom of N in SiC₂N₄ by 2.0 Å, and another search could end elsewhere.", "Alone, the slab of Ag₂O has rearranged, moving an atom of Ag by 2.1 Å. Its bare levels are that slab's, and the work is measured against it.", "Alone, the slab of SiC₂N₄ has rearranged, moving an atom of N by 3.7 Å. Its bare levels are that slab's, and the work is measured against it.", "In the joined cell, through much of the slab of SiC₂N₄, some distances between neighbours have changed by about 0.9 Å beyond any strain, so it may no longer have the structure that is named."]}, "run_times": ["structure search with the learned potential PET-MAD and D3 (140 atoms): 661 s on 16 vCPUs (AMD EPYC).", "r²SCAN+rVV10 potentials and edges of a bulk crystal in our DFT code, 2 runs (6 to 14 atoms): 4 to 5 s each on 16 vCPUs (AMD EPYC).", "HSE06 band edges of a bulk crystal in our DFT code, 2 runs (6 to 14 atoms): 6 to 7 s each on 16 vCPUs (AMD EPYC).", "r²SCAN+rVV10 relaxation of a slab in our DFT code, 3 runs (56 to 140 atoms): 96 to 722 s each on 16 vCPUs (AMD EPYC, Intel Xeon).", "r²SCAN+rVV10 single point of a slab in our DFT code, 3 runs (56 to 140 atoms): 27 to 181 s each on 16 vCPUs (Intel Xeon)."]}